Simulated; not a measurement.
{"reaction": "TaI5 + SiH3 → TaI4 + SiH3I", "what": "Abstraction in the gas: SiH3 takes I from Ta.", "about": "One reaction of two uncharged molecules in the gas. The first is a precursor for atomic layer or chemical vapour deposition, a fragment of one or the product of its earlier exchanges, and the other a co-reactant, etchant, by-product or radical that it may meet. Such reactions run where doses overlap, and are only analogues of those on a surface. The reaction was listed by rule, so the same pair may react faster in another way, and its molecules may never have been made. Each is taken as a monomer, though some, such as BH3 and many of Al's, dimerise. Formulas show which atoms are joined, and no multiple bonds.", "method": {"program": "PySCF 2.15.1, in Gaussian basis sets with density fitting. Elements beyond Kr have scalar-relativistic core potentials, and lighter ones no relativity.", "search": "The learned potential OrbMol-v2 searched each molecule's shapes, conformers and spins. It sought the path from random guesses with the bonds half made, and by drawing the free molecules together, and followed each saddle down on both sides. Isomers of one complex are taken to interconvert freely.", "structures": "The lowest few forms of each molecule and the lowest path's saddles were relaxed in ωB97X-D3(BJ), in def2-TZVP with def2-SVP on C and H. So were that path's intermediates, and the reactants' complex and the deepest one where the potential binds them by over 34 kJ/mol, in one whole spin. That functional also gave the harmonic vibrations (by finite differences), the dipoles, the Mayer bond orders and the Hirshfeld charges, whose free atoms are spherical, spin-restricted Hartree–Fock ones.", "energies": "Single points on those structures in def2-TZVPD, with no counterpoise correction. ωB97M-V is the main method, and each molecule has the spin that is lowest in it. Open shells are unrestricted, and so is a singlet saddle, pair's complex or molecule with a partly filled d shell, where ωB97X-D3(BJ) finds that lower. Those states were tested for stability only in that functional, from which the others start. The d⁰ molecules of Cr, Ru and Os were tested too, unless a doubt says otherwise, but are taken as open shells only where all four functionals prefer that by 8 kJ/mol or more, since exact exchange favours it. Other singlet molecules are restricted and untested. r²SCAN has no exact exchange, and usually puts barriers too low. Spin–orbit coupling is left out, but for the levels of free O, OH and halogen atoms, which are from separate first-order PBE0 runs in our DFT code.", "CCSD(T)": "On restricted Hartree–Fock orbitals with a frozen core, in def2-TZVPP, plus MP2's change on going to def2-QZVPP. It isn't extrapolated to a complete basis. Transition metals' outer s and p shells, and the d shells of Ga to Br and In to I, are correlated in these valence bases with no counterpoise correction, which overbinds their saddles and complexes (by up to 26 kJ/mol, or 39%, in a few tests in MP2).", "thermal_terms": "Ideal gases at 1 bar, of rigid rotors with unscaled harmonic vibrations, each in one conformer. The entropy of modes under about 100 cm⁻¹ is damped by Grimme's formula. All the methods share these terms.", "rates": "Transition-state theory from the free reactants over each saddle, with Eckart's tunnelling. That is in series with their meeting, as hard spheres 5 Å across, and with the products' parting, by detailed balance with such a meeting (or for a single product, with its falling apart at kT/h). They're forward rates, in the limit of high pressure, with any complex in a steady state. An error of 10 kJ/mol changes one eightfold at 300 °C. The shared entropies' error can be tenfold too, and isn't in the spread."}, "known_errors": ["Against measurements on small molecules, ωB97M-V missed three of our five marks. Its reaction enthalpies are off by 7 kJ/mol on average (8%) in 27 cases with no transition metal, which passed, and by 20 (24%) in 14 with one, which missed. Its 16 rates of abstraction are off threefold on average, which passed. Its 12 other rates are off twentyfold, and their changes between like cases by 106%, which missed. The worst are its only two of transition metals: Ti(NMe2)4 with NH3 is ten million times too slow, for no known reason, and Fe(CO)4 with H2, which changes spin, 20,000 times too fast. Its 20 activation energies are off by 7 kJ/mol (42%), which missed. In that order CCSD(T), which lacks that Ti case, is off by 6%, 16%, elevenfold, eightfold and 21%. Four more cases have no calculated rate. Nearly all the rates are of silanes and germanes, and none is of Mo, W, Ru, Rh or Ir, nor of an exchange between centres, a silylation, an addition to an oxo or a transfer of O.", "In 47 random cases with a rate, most of them small, a separate search from other random starts gave one over ten times higher in 1 (2%), by 300,000 times, and over ten times lower in 2.", "DFT refines only the potential's lowest saddle for a stage, unless that fails. "], "molecules": {"TaI5": {"spin": "singlet", "reacting_bonds": ["Ta–I 2.61 Å, order 1.26"], "charges_e": ["Ta +0.34"], "dipole_D": 0.01, "symmetry_number": 6}, "SiH3": {"spin": "doublet", "dipole_D": 0.01, "symmetry_number": 3}, "TaI4": {"spin": "doublet", "charges_e": ["Ta +0.28"], "dipole_D": 0.01, "symmetry_number": 12}, "SiH3I": {"spin": "singlet", "reacting_bonds": ["Si–I 2.42 Å, order 1.14"], "charges_e": ["Si +0.28"], "dipole_D": 1.18, "symmetry_number": 3}}, "reaction_enthalpy_at_298_K_kJ_mol": {"ωB97M-V": -156.4, "PW6B95-D3(BJ)": -122.6, "PBE0-D3(BJ)": -125.0, "r²SCAN-D4": -118.3, "CCSD(T)": -123.0, "range": "38.1 kJ/mol, 30% of their mean size", "signs": "agree"}, "of_which_zero_point_kJ_mol": 9.0, "reaction_entropy_at_298_K_J_mol_K": 12.1, "ωB97M-V_reaction_free_energy_at_1_bar_kJ_mol": {"100 °C": -161.1, "200 °C": -162.5, "300 °C": -163.8, "400 °C": -165.2}, "paths": [{"whole_spin": "doublet", "tries": 80, "path": "The lowest found. A lower one may exist.", "stages": [{"no_barrier": "On the potential the free reactants can fall together into the products' complex with no barrier. ωB97X-D3(BJ) single points at 14 places on that approach, from -3 to -174 kJ/mol over those molecules in their lowest spins, show none over 4 kJ/mol, though one between two of them wouldn't show, and that functional and basis tend to bind more than ωB97M-V does."}], "lowest_complexes_found": [{"what": "the reactants' complex", "enthalpy_over_the_free_reactants_at_298_K_kJ_mol": {"ωB97M-V": -22.8, "PW6B95-D3(BJ)": -33.2, "PBE0-D3(BJ)": -28.3, "r²SCAN-D4": -16.2, "range": "17.0 kJ/mol, 68% of their mean size", "signs": "agree"}, "entropy_at_298_K_J_mol_K": -143.7, "parting": ["Ta–I 2.67 Å, order 1.14"], "forming": ["Si–I 3.47 Å, order 0.09"], "other_bonds_between_the_two": ["Ta–Si 3.40 Å, order 0.18", "Ta–H 2.13 Å, order 0.22"], "charge_on_the_first_reactants_atoms_e": -0.04, "spin_on_them": 0.11}]}], "rates": {"no_saddle": "The methods enter only by the reaction's free energy, so their agreement says nothing of the rate's error.", "°C": [100, 200, 300, 400], "log10_rate_constant_cm3_per_molecule_and_s": {"hard spheres": [-9.4, -9.3, -9.3, -9.3]}, "ωB97M-V_log10_chance_per_collision": [0.0, 0.0, 0.0, 0.0], "ωB97M-V_limited_at_300_°C_by": "the reactants' meeting, so this is only a ceiling, and the need to line up can make the real rate far lower"}, "doubts": ["An open 5d shell has strong spin–orbit coupling, which is left out, and can move these energies by tens of kJ/mol."], "run_times": ["search over shapes, conformers and spins, with the learned potential OrbMol-v2, 4 runs (4 to 6 atoms): 12 to 20 s each on 4 vCPUs (AMD EPYC).", "ωB97X-D3(BJ) relaxations and vibrations, and single points in four functionals, in PySCF (6 atoms): 1,069 s on 8 vCPUs (AMD EPYC).", "ωB97X-D3(BJ) relaxations and vibrations, and single points in four functionals, in PySCF, 2 runs (4 to 5 atoms): 22 to 50 s each on 4 vCPUs (AMD EPYC).", "ωB97X-D3(BJ) relaxations and vibrations, and single points in four functionals, in PySCF (5 atoms): 1,364 s on 16 vCPUs (AMD EPYC).", "search for a reaction's path, with the learned potential OrbMol-v2 (10 atoms): 138 s on 16 vCPUs (AMD EPYC).", "ωB97X-D3(BJ) single points along a path, in PySCF (10 atoms): 2,628 s on 16 vCPUs (AMD EPYC).", "ωB97X-D3(BJ) relaxation of a complex, its vibrations, and single points in four functionals, in PySCF (10 atoms): 2,228 s on 16 vCPUs (AMD EPYC).", "CCSD(T) in a triple-zeta basis, and MP2 in that and a quadruple-zeta one, in PySCF, 2 runs (5 to 6 atoms): 3,998 to 8,432 s each on 32 vCPUs (AMD EPYC).", "CCSD(T) in a triple-zeta basis, and MP2 in that and a quadruple-zeta one, in PySCF, 2 runs (4 to 5 atoms): 16 to 39 s each on 4 vCPUs (AMD EPYC)."]}